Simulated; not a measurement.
{"material": "P-3m1 Rb₂PtC₂(10-10) on P2₁/m HfSe₃(001)", "family": "junctions of semiconductors and insulators", "design": {"substrate": "HfSe3", "film": "Rb2PtC2", "fit": 1}, "method": "One abrupt interface between two stoichiometric slabs in vacuum, at 0 K, with the film strained to the substrate. Indices are on the axes of each space group's standard setting. Each crystal was relaxed beforehand in r²SCAN+rVV10 in VASP. The learned potential PET-MAD ranked its faces and endings, and with D3 chose the arrangement, and but for magnetic metals and some other magnets set the film's thinning and inner displacements and each slab's far face, which DFT holds as they are. r²SCAN+rVV10 in our DFT code (PAW, 480 eV, dipole correction) relaxed up to 6 Å on each side of the interface, and the same atoms of each slab alone, for up to three pairs of endings. The values are those of the pair with the highest work of separation less the cost of its two cuts, which is the potential's less what the bare slabs gain in DFT. Band edges are those of the unstrained bulk crystals in HSE06, plus any spin–orbit shift from r²SCAN in VASP, lined up by the atoms' potentials in each slab's middle, and followed to the interface along any field there.", "check_against_measurements": {"summary": "The valence offsets were compared with published measurements on 103 pairs, whatever face was measured, and the conduction offsets on 40, many of them derived from measured gaps. They were 0.91 and 0.93 eV off (root mean square). Half of the valence offsets were within 0.38 eV, but 19 missed by over 1 eV, and the worst by 3.9 eV. Sorted afterwards, those with a face that is said to be made neutral by a partly filled plane, or with a warning of a field, did no better than predicting no change, and those with a gap of over 6 eV were about 1.2 eV off. The work and the dipole are unchecked. About a fifth of the library was added after this comparison: most of its magnets, ordered alloys and semimetals, every crystal of over 24 atoms, and those with Pr, Nd or a noble gas.", "properties": {"valence offset": {"bar": "missed, with a mean error in a change of 0.92 eV, against a bar of 0.35 and 1.76 for predicting no change", "least_change_taken_as_resolved": "0.95 eV"}, "conduction offset": {"bar": "missed, with a mean error in a change of 0.70 eV, against a bar of 0.35 and 1.42 for predicting no change", "least_change_taken_as_resolved": "0.95 eV"}}}, "warnings": ["Nothing tests how far the two crystals would react in time, or whether this interface could be grown. Other faces, endings or oxygen contents can give very different values."], "caution": "Some of these results are doubtful; see the notes after them.", "substrate": {"formula": "HfSe3", "space_group": "P2_1/m", "lattice_lengths_A": [5.377, 3.723, 9.495], "face": "(001)", "cells_in_the_ending": 1, "outer_planes_before_relaxing": "Se₂, Hf at 1.6 Å, Se at 2.6 Å", "on_the_relaxed_bare_face": "each element's outermost atom lies at a depth of 0.0 Å for Se and 1.6 Å for Hf", "hse06_gap_eV": 0.83, "r2scan_rvv10_gap_without_spin_orbit_coupling_eV": 0.45, "spin_orbit_coupling_included": true, "bare_ionisation_energy_eV": 5.65, "bare_electron_affinity_eV": 4.82}, "film": {"formula": "Rb2PtC2", "space_group": "P-3m1", "lattice_lengths_A": [5.352, 5.352, 5.191], "face": "(10-10)", "cells_in_the_ending": 1, "outer_planes_before_relaxing": "Rb, PtC₂ at 1.5 Å", "on_the_relaxed_bare_face": "each element's outermost atom lies at a depth of 0.0 Å for Rb, 1.3 Å for C and 1.3 Å for Pt", "note": "The lattice lengths are the unstrained crystal's, and the bare levels the strained film's.", "hse06_gap_eV": 1.49, "r2scan_rvv10_gap_without_spin_orbit_coupling_eV": 1.19, "spin_orbit_coupling_included": true, "bare_ionisation_energy_eV": 2.29, "bare_electron_affinity_eV": 0.8}, "fit": "2 cells of Rb₂PtC₂(10-10) on 3 of HfSe₃(001), with [0001] along [100], in 60.1 Å² and 122 atoms; the film is strained by +4.3% and +3.6% in the plane and −2.7% along its normal", "values": {"valence_offset_eV": 1.14, "conduction_offset_eV": 1.8, "work_of_separation_J_per_m2": 0.34, "shortest_distance_across_A": 3.38, "interface_dipole_eV": -2.22, "alignment": "a broken gap (type III), with the lower conduction edge in HfSe₃ and the higher valence edge in Rb₂PtC₂"}, "standard_errors": {"valence_offset_eV": 0.2, "conduction_offset_eV": 0.2, "interface_dipole_eV": 0.2}, "definitions": {"valence_offset_eV": "The film's valence edge less the substrate's.", "conduction_offset_eV": "The film's conduction edge less the substrate's.", "work_of_separation_J_per_m2": "The energy to part the interface into two relaxed slabs, with the film still strained.", "shortest_distance_across_A": "The shortest distance between an atom of the substrate and one of the film.", "interface_dipole_eV": "How far joining raises the film's levels against the substrate's, from where a common vacuum level puts them.", "standard_errors": "Rough allowances for tied endings, a field in a slab, charge in r²SCAN's bands or a semimetal's gap on the k-mesh. They aren't statistical, and leave out the method's own error."}, "search": ["the learned potential PET-MAD, with D3's dispersion, relaxed 32 placings, and has a work of separation of 0.54 J/m² for this one", "HfSe₃ ends, before relaxing and in one cell of its face, in Se₂, Hf at 1.6 Å, Se at 2.6 Å", "Rb₂PtC₂ ends, before relaxing and in one cell of its face, in Rb, PtC₂ at 1.5 Å"], "other_endings": [], "bonding": "shortest distance across 3.38 Å (Rb–Se, the film's atom first); contacts within 1.17 times their covalent radii and 0.7 Å of both atoms' shortest: Rb–Se 10.0 per nm² at 3.38–3.89 Å", "structure": {"cell_A": [[0.0, 5.377, 0.0], [-11.169, 0.0, 0.0], [0.0, 0.0, 64.0]], "symbols": "Se Se Hf Se Se Hf Se Se Se Se Hf Se Se Hf Se Se Se Se Hf Se Se Hf Se Se Se Se Hf Se Se Hf Se Se Se Se Hf Se Se Hf Se Se Se Se Hf Se Se Hf Se Se Se Se Hf Se Se Hf Se Se Se Se Hf Se Se Hf Se Se Se Se Hf Se Se Hf Se Se Rb Pt C C Rb Rb Pt C C Rb Rb Pt C C Rb Rb Pt C C Rb Rb Pt C C Rb Rb Pt C C Rb Rb Pt C C Rb Rb Pt C C Rb Rb Pt C C Rb Rb Pt C C Rb", "substrate_atoms": 72, "positions_from_the_learned_potential_A": [[-6.51, 5.16, 7.6], [-6.52, 2.14, 7.63], [-4.66, 0.96, 9.23], [-4.65, 3.65, 10.22], [-6.52, 0.96, 11.2], [-6.52, 3.65, 12.18], [-4.65, 2.45, 13.78], [-4.65, 4.82, 13.81], [-6.52, 1.01, 17.02], [-6.52, 3.38, 17.06], [-4.65, 2.18, 18.65], [-4.65, 4.88, 19.63], [-6.52, 2.18, 20.62], [-6.52, 4.88, 21.6], [-4.65, 3.68, 23.2], [-4.65, 0.67, 23.23], [-6.52, 2.24, 26.44], [-6.52, 4.61, 26.47], [-4.65, 3.42, 28.07], [-4.65, 0.73, 29.08], [-6.5, 3.41, 30.03], [-6.54, 0.73, 31.04], [-4.66, 4.93, 32.69], [-4.65, 1.91, 32.67], [-2.79, 5.16, 7.6], [-2.8, 2.14, 7.63], [-0.93, 0.96, 9.23], [-0.93, 3.65, 10.22], [-2.79, 0.96, 11.2], [-2.79, 3.65, 12.18], [-0.93, 2.45, 13.78], [-0.93, 4.82, 13.81], [-2.79, 1.01, 17.02], [-2.79, 3.38, 17.06], [-0.93, 2.18, 18.65], [-0.93, 4.88, 19.63], [-2.79, 2.18, 20.62], [-2.79, 4.88, 21.6], [-0.93, 3.68, 23.2], [-0.93, 0.67, 23.23], [-2.79, 2.24, 26.44], [-2.79, 4.61, 26.47], [-0.93, 3.42, 28.07], [-0.92, 0.73, 29.06], [-2.8, 3.41, 30.03], [-2.75, 0.73, 31.05], [-0.92, 4.79, 32.59], [-0.92, 2.04, 32.58], [-10.24, 5.16, 7.6], [-10.24, 2.14, 7.63], [-8.38, 0.96, 9.23], [-8.38, 3.65, 10.22], [-10.24, 0.96, 11.2], [-10.24, 3.65, 12.18], [-8.38, 2.45, 13.78], [-8.38, 4.82, 13.81], [-10.24, 1.01, 17.02], [-10.24, 3.38, 17.06], [-8.38, 2.18, 18.65], [-8.38, 4.88, 19.63], [-10.24, 2.18, 20.62], [-10.24, 4.88, 21.6], [-8.38, 3.68, 23.2], [-8.38, 0.67, 23.23], [-10.24, 2.24, 26.44], [-10.24, 4.61, 26.47], [-8.38, 3.42, 28.07], [-8.38, 0.73, 29.06], [-10.24, 3.41, 30.01], [-10.24, 0.73, 31.07], [-8.39, 4.78, 32.56], [-8.38, 2.05, 32.57], [-2.37, 0.91, 56.4], [-5.16, 2.69, 55.09], [-5.16, 4.74, 55.08], [-5.16, 0.64, 55.08], [-2.36, 3.86, 53.57], [-10.72, 0.89, 52.06], [-2.31, 2.24, 50.61], [-2.25, 4.29, 50.61], [-2.36, 0.19, 50.62], [-5.09, 3.73, 49.14], [-2.31, 0.77, 47.58], [-5.1, 2.24, 46.1], [-5.04, 4.29, 46.1], [-5.16, 0.19, 46.11], [-2.29, 3.73, 44.63], [-10.69, 0.77, 43.07], [-2.31, 2.24, 41.59], [-2.25, 4.29, 41.58], [-2.36, 0.19, 41.6], [-5.06, 3.61, 40.16], [-2.27, 0.57, 38.49], [-5.09, 1.97, 37.23], [-5.08, 4.01, 37.21], [-5.09, 5.29, 37.21], [-2.43, 3.37, 35.37], [-7.95, 0.91, 56.4], [-10.75, 2.69, 55.09], [-10.74, 4.74, 55.08], [-10.74, 0.64, 55.08], [-7.95, 3.86, 53.57], [-5.14, 0.89, 52.06], [-7.89, 2.24, 50.61], [-7.84, 4.29, 50.61], [-7.95, 0.19, 50.62], [-10.67, 3.73, 49.14], [-7.9, 0.77, 47.58], [-10.69, 2.24, 46.1], [-10.63, 4.29, 46.1], [-10.74, 0.19, 46.11], [-7.88, 3.73, 44.63], [-5.1, 0.77, 43.07], [-7.89, 2.24, 41.59], [-7.84, 4.29, 41.58], [-7.95, 0.19, 41.6], [-10.65, 3.65, 40.13], [-7.91, 0.61, 38.52], [-10.69, 2.08, 37.19], [-10.69, 4.13, 37.17], [-10.69, 0.03, 37.18], [-7.8, 3.42, 35.58]], "relaxed_positions_A": [[-6.51, 5.16, 7.6], [-6.52, 2.14, 7.63], [-4.66, 0.96, 9.23], [-4.65, 3.65, 10.22], [-6.52, 0.96, 11.2], [-6.52, 3.65, 12.18], [-4.65, 2.45, 13.78], [-4.65, 4.82, 13.81], [-6.52, 1.01, 17.02], [-6.52, 3.38, 17.06], [-4.65, 2.18, 18.65], [-4.65, 4.88, 19.63], [-6.52, 2.18, 20.62], [-6.52, 4.88, 21.6], [-4.65, 3.68, 23.2], [-4.65, 0.67, 23.23], [-6.52, 2.24, 26.44], [-6.52, 4.61, 26.47], [-4.65, 3.42, 28.07], [-4.66, 0.73, 29.07], [-6.5, 3.42, 30.03], [-6.54, 0.73, 31.05], [-4.65, 4.92, 32.67], [-4.65, 1.91, 32.67], [-2.79, 5.16, 7.6], [-2.8, 2.14, 7.63], [-0.93, 0.96, 9.23], [-0.93, 3.65, 10.22], [-2.79, 0.96, 11.2], [-2.79, 3.65, 12.18], [-0.93, 2.45, 13.78], [-0.93, 4.82, 13.81], [-2.79, 1.01, 17.02], [-2.79, 3.38, 17.06], [-0.93, 2.18, 18.65], [-0.93, 4.88, 19.63], [-2.79, 2.18, 20.62], [-2.79, 4.88, 21.6], [-0.93, 3.68, 23.2], [-0.93, 0.67, 23.23], [-2.79, 2.24, 26.44], [-2.79, 4.61, 26.47], [-0.93, 3.42, 28.07], [-0.93, 0.73, 29.07], [-2.79, 3.42, 30.05], [-2.79, 0.73, 31.01], [-0.91, 4.92, 32.63], [-0.92, 1.91, 32.65], [-10.24, 5.16, 7.6], [-10.24, 2.14, 7.63], [-8.38, 0.96, 9.23], [-8.38, 3.65, 10.22], [-10.24, 0.96, 11.2], [-10.24, 3.65, 12.18], [-8.38, 2.45, 13.78], [-8.38, 4.82, 13.81], [-10.24, 1.01, 17.02], [-10.24, 3.38, 17.06], [-8.38, 2.18, 18.65], [-8.38, 4.88, 19.63], [-10.24, 2.18, 20.62], [-10.24, 4.88, 21.6], [-8.38, 3.68, 23.2], [-8.38, 0.67, 23.23], [-10.24, 2.24, 26.44], [-10.24, 4.61, 26.47], [-8.38, 3.42, 28.07], [-8.37, 0.73, 29.04], [-10.24, 3.42, 30.02], [-10.19, 0.74, 31.03], [-8.38, 4.81, 32.54], [-8.38, 2.03, 32.56], [-2.43, 0.82, 56.36], [-5.23, 2.6, 55.06], [-5.23, 4.65, 55.05], [-5.23, 0.55, 55.05], [-2.43, 3.77, 53.54], [-10.79, 0.8, 52.03], [-2.37, 2.15, 50.58], [-2.32, 4.2, 50.58], [-2.43, 0.1, 50.59], [-5.15, 3.64, 49.11], [-2.38, 0.68, 47.55], [-5.17, 2.15, 46.07], [-5.11, 4.2, 46.06], [-5.22, 0.1, 46.08], [-2.36, 3.64, 44.6], [-10.75, 0.68, 43.03], [-2.37, 2.15, 41.56], [-2.32, 4.2, 41.55], [-2.43, 0.1, 41.57], [-5.12, 3.56, 40.13], [-2.33, 0.56, 38.52], [-5.13, 1.92, 37.11], [-5.13, 3.97, 37.11], [-5.13, 5.25, 37.11], [-2.46, 3.5, 35.47], [-8.02, 0.82, 56.36], [-10.81, 2.6, 55.06], [-10.81, 4.65, 55.05], [-10.81, 0.55, 55.05], [-8.01, 3.77, 53.54], [-5.2, 0.8, 52.03], [-7.96, 2.15, 50.58], [-7.9, 4.2, 50.58], [-8.01, 0.1, 50.59], [-10.74, 3.64, 49.11], [-7.96, 0.68, 47.55], [-10.75, 2.15, 46.07], [-10.69, 4.2, 46.06], [-10.81, 0.1, 46.08], [-7.95, 3.64, 44.6], [-5.17, 0.68, 43.03], [-7.96, 2.15, 41.56], [-7.9, 4.2, 41.55], [-8.01, 0.1, 41.57], [-10.72, 3.57, 40.1], [-7.94, 0.59, 38.52], [-10.75, 2.0, 37.06], [-10.75, 4.05, 37.06], [-10.74, -0.04, 37.06], [-7.88, 3.51, 35.62]], "largest_force_eV_per_A": 0.071}, "notes_on_the_results": {"warnings": ["The slab of Rb₂PtC₂ carries a field, by which its levels are put 0.18 eV higher at the interface than in its middle. The values are less sure for that.", "In the slab of Rb₂PtC₂, the elements' potentials have shifted from the bulk's by amounts that differ by 0.28 eV, and their mean places its edges.", "In r²SCAN's narrower gaps the two crystals' bands overlap, so charge that passes between them may make the offsets too small."]}, "run_times": ["structure search with the learned potential PET-MAD and D3 (122 atoms): 166 s on 16 vCPUs (AMD EPYC).", "r²SCAN+rVV10 potentials and edges of a bulk crystal in our DFT code, 2 runs (5 to 8 atoms): 4 to 6 s each on 16 vCPUs (AMD EPYC).", "HSE06 band edges of a bulk crystal in our DFT code, 2 runs (5 to 8 atoms): 6 to 15 s each on 16 vCPUs (AMD EPYC).", "r²SCAN+rVV10 relaxation of a slab in our DFT code, 4 runs (50 to 122 atoms): 115 to 3,648 s each on 16 vCPUs (AMD EPYC, Intel Xeon).", "r²SCAN+rVV10 single point of a slab in our DFT code, 3 runs (50 to 122 atoms): 26 to 512 s each on 16 vCPUs (AMD EPYC, Intel Xeon)."]}